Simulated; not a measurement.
{"formula": "RaSbO2At", "space_group": "Cmcm", "property": "band gap", "method": {"name": "HSE06, without phonons or spin–orbit coupling, but for the values that name the coupling", "program": "dft", "known_error": "We have no test against measurement on compounds of Po or At, and in our tests on 56 of Tl, Pb or Bi, HSE06 without spin–orbit coupling missed the measured gap by 0.5 eV on average, and was usually too wide."}, "notes": ["HSE06's band edges were sought on its k-mesh, at points where the ground state's bands lie at or near their edges, and where its own levels pointed to a narrower gap. So a place that symmetry doesn't fix is usually taken from those bands, and is only rough.", "The change that spin–orbit coupling makes to the gap is from HSE06 made self-consistent with it.", "In our tests on 16 gaps under 4 eV, HSE06 with the coupling was 0.2 eV narrower than measured on average, and it can be 1 eV narrower in an ionic crystal.", "Coordinates of k are in the reciprocal axes of the conventional cell.", "The remaining notes are on the crystal's structure and ground state.", "Nearly all the compounds of At and Ra from which the hull is built are copies of like elements' compounds, so a missing competing phase is likelier than usual.", "Spin–orbit coupling, left out unless a result names it, is strong in At. In our r²SCAN tests it raised four astatides' formation energies by 0.2 eV per At atom, lowered KAtF₄'s by as much, and narrowed the astatides' gaps by up to 0.9 eV."], "structure": {"cell": {"a": 6.192, "b": 15.174, "c": 5.662}, "sites": [["Ra", "4c", 0, 0.1052, 0.25], ["Sb", "4c", 0, 0.4415, 0.25], ["O", "8e", 0.2928, 0, 0], ["At", "4c", 0, 0.7459, 0.25]], "relaxed_in": "r²SCAN+rVV10", "starting_structure": "a guess, made by putting other elements into another crystal's structure, with its cell estimated from like compounds, by learned potentials and a fit to DFT's volumes"}, "values": {"band_gap_eV": 3.29, "gap_type": "indirect", "valence_top_at": "near k = (0.5, 0, 0)", "conduction_bottom_at": "near k = (0.32, 0, 0)", "least_direct_gap_eV": 3.36, "least_direct_gap_at": "near k = (0.33, 0, 0)", "band_gap_with_spin_orbit_eV": 2.58, "least_direct_gap_with_spin_orbit_eV": 2.94}, "ground_state": {"method": "r²SCAN+rVV10", "program": "dft", "energy_above_hull_meV_per_atom": 0, "band_gap_eV": 2.68, "band_gap_with_spin_orbit_eV": 2.11, "magnetic_order": "none"}, "notes_on_the_results": {"notes": ["At their nearest, the two edges' k-points lie 0.19 Å⁻¹ apart."]}, "run_times": {"this_property": ["HSE06 single point with band energies (10 atoms, 36 k-points, bands at 5 k-points): 14 s on 32 vCPUs (Intel Xeon).", "HSE06 single point with band energies (10 atoms, 3×3×3 k-mesh, bands at 3 k-points): 30 s on 16 vCPUs (Intel Xeon).", "HSE06+SOC single point with band energies (10 atoms, 3×3×3 k-mesh, bands at 3 k-points): 11 min on 32 vCPUs (Intel Xeon).", "Together these used 6.3 vCPU-hours."]}}